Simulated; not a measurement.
{"series": "Adsorption of the hydrides of group 15 on Si(110), with one H on each top Si atom", "what_changes": "the element", "about": "These values are gathered from the members' own records, and the series may have further members that aren't given here. A pair of members is compared in the methods that have both. The methods disagree on it if two put it in opposite orders, each by more than any stated margin, and it's otherwise too close to tell if one is within that margin. Signs are counted likewise. A percentage is null where the mean size is within the margin. Agreement between methods doesn't show that they're right.", "quantities": [{"quantity": "adsorption energy, in eV", "methods_and_checks": ["Plane-wave PAW DFT, with one adsorbate in a periodic slab's cell. A learned potential proposed the poses, r²SCAN+rVV10 relaxed the best, and the other functionals took its lowest structure, which they relaxed again on metals and left as it was elsewhere, so another form may be lower in them. Each value is for the lowest structure found in which the adsorbate stays whole, counted from the clean slab and the free adsorbate, and is negative for binding. A member that reacted in every start, or in effect in its lowest structure, is missing. Reactions weren't searched for and no barrier was calculated, so a member with no remark on a lower product may be only metastable too. Members can also differ in their cell, as each one's coverage shows, and unlike surfaces in their slab's thickness and in how fully they're ended."], "members": [{"member": "NH3", "note": "0.8 per nm²; no bond to the surface; its class is unchecked against measurements", "r²SCAN+rVV10": -0.16, "rev-vdW-DF2": -0.15, "RPBE-D3": -0.14, "HSE06-D3": -0.16, "ωB97M-V": -0.18}, {"member": "PH3", "note": "0.8 per nm²; no bond to the surface; its class is unchecked against measurements", "r²SCAN+rVV10": -0.14, "rev-vdW-DF2": -0.15, "RPBE-D3": -0.14, "HSE06-D3": -0.2, "ωB97M-V": -0.18}, {"member": "AsH3", "note": "0.8 per nm²; no bond to the surface; its class is unchecked against measurements", "r²SCAN+rVV10": -0.14, "rev-vdW-DF2": -0.15, "RPBE-D3": -0.16, "HSE06-D3": -0.22, "ωB97M-V": -0.17}], "agreement": {"margin": 0.05, "all methods": {"on_each_member's_sign": {"agree": 3, "disagree": 0}, "on_each_pair's_order": {"agree": 0, "disagree": 0, "too_close_to_tell": 3}}, "rev-vdW-DF2 against r²SCAN+rVV10": {"on_each_member's_sign": {"agree": 3, "disagree": 0}, "on_each_pair's_order": {"agree": 0, "disagree": 0, "too_close_to_tell": 3}, "mean_difference": -0.00333, "mean_absolute_difference_as_percent_of_the_mean_size": 6.8, "mean_absolute_difference_in_changes_between_members_as_percent_of_their_mean_size": null}, "RPBE-D3 against r²SCAN+rVV10": {"on_each_member's_sign": {"agree": 3, "disagree": 0}, "on_each_pair's_order": {"agree": 0, "disagree": 0, "too_close_to_tell": 3}, "mean_difference": 0.0, "mean_absolute_difference_as_percent_of_the_mean_size": 9.1, "mean_absolute_difference_in_changes_between_members_as_percent_of_their_mean_size": null}, "HSE06-D3 against r²SCAN+rVV10": {"on_each_member's_sign": {"agree": 3, "disagree": 0}, "on_each_pair's_order": {"agree": 0, "disagree": 0, "too_close_to_tell": 3}, "mean_difference": -0.0467, "mean_absolute_difference_as_percent_of_the_mean_size": 31.8, "mean_absolute_difference_in_changes_between_members_as_percent_of_their_mean_size": null}, "ωB97M-V against r²SCAN+rVV10": {"on_each_member's_sign": {"agree": 3, "disagree": 0}, "on_each_pair's_order": {"agree": 0, "disagree": 0, "too_close_to_tell": 3}, "mean_difference": -0.03, "mean_absolute_difference_as_percent_of_the_mean_size": 20.5, "mean_absolute_difference_in_changes_between_members_as_percent_of_their_mean_size": null}}}]}